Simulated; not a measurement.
{"series": "C at the grain boundaries of Cu (fcc)", "what_changes": "the boundary", "about": "These values are gathered from the members' own records, and the series may have further members that aren't given here. A pair of members is compared in the methods that have both. The methods disagree on it if two put it in opposite orders, each by more than any stated margin, and it's otherwise too close to tell if one is within that margin. Signs are counted likewise. A percentage is null where the mean size is within the margin. Agreement between methods doesn't show that they're right.", "quantities": [{"quantity": "segregation energy, in eV: the guest's lowest form at the boundary less its lowest in the bulk, so negative where it's bound", "methods_and_checks": ["r²SCAN relaxations, from a learned potential's search, with the other methods as single points on those structures, scaled to their own lattices. They're at 0 K, with one guest in a small periodic cell. In our tests on 14 cases in metals, twice the area moved the lowest segregation energy by 0.04 eV on average (6% of the mean size, and at most 0.20 eV), and the change in the work of separation by 0.05 eV on average (5% of the mean size, and at most 0.39 eV). Harder searches on other potentials found a form over 0.05 eV lower, in the bulk or at the boundary, in none of 40 random cases, and on the faces in 1 of 40. This sort missed its lab check, of segregation energies in metals. Differences between guests' enthalpies in one metal were off by 0.43 eV, or 139% of their measured size. The median of three of our higher-energy boundaries stood for a polycrystal. Ours is the lowest site's energy at 0 K, while a measurement is made hot, and averages over many sites."], "members": [{"member": "Σ3 (111)[1-10] symmetric tilt boundary", "r²SCAN": -0.04, "PBEsol": -0.04, "RPBE": -0.03}, {"member": "Σ11 (113)[1-10] symmetric tilt boundary", "r²SCAN": -0.76, "PBEsol": -0.79, "RPBE": -0.54}, {"member": "Σ7 (111) twist boundary", "r²SCAN": -0.58, "PBEsol": -0.58, "RPBE": -0.46}, {"member": "Σ3 (112)[1-10] symmetric tilt boundary", "r²SCAN": -0.57, "PBEsol": -0.61, "RPBE": -0.4}, {"member": "Σ9 (114)[1-10] symmetric tilt boundary", "r²SCAN": -0.54, "PBEsol": -0.57, "RPBE": -0.37}, {"member": "Σ9 (111)/(-1-15)[1-10] asymmetric tilt boundary", "r²SCAN": -0.67, "PBEsol": -0.71, "RPBE": -0.48}, {"member": "Σ27 (115)[1-10] symmetric tilt boundary", "r²SCAN": -0.55, "PBEsol": -0.59, "RPBE": -0.39}, {"member": "Σ11 (332)[1-10] symmetric tilt boundary", "r²SCAN": -0.93, "PBEsol": -0.96, "RPBE": -0.64}, {"member": "Σ5 (001) twist boundary", "r²SCAN": -0.87, "PBEsol": -0.91, "RPBE": -0.6}, {"member": "Σ13 (320)[001] symmetric tilt boundary", "r²SCAN": -0.7, "PBEsol": -0.71, "RPBE": -0.5}, {"member": "Σ9 (221)[1-10] symmetric tilt boundary", "r²SCAN": -0.7, "PBEsol": -0.75, "RPBE": -0.42}, {"member": "Σ19 (331)[1-10] symmetric tilt boundary", "r²SCAN": -0.95, "PBEsol": -0.98, "RPBE": -0.63}, {"member": "Σ13 (431)[-111] symmetric tilt boundary", "r²SCAN": -0.85, "PBEsol": -0.87, "RPBE": -0.6}, {"member": "Σ13 (510)[001] symmetric tilt boundary", "r²SCAN": -1.01, "PBEsol": -0.98, "RPBE": -0.75}, {"member": "Σ7 (321)[-111] symmetric tilt boundary", "r²SCAN": -0.7, "PBEsol": -0.74, "RPBE": -0.46}, {"member": "Σ5 (310)[001] symmetric tilt boundary", "r²SCAN": -0.96, "PBEsol": -0.95, "RPBE": -0.72}, {"member": "Σ17 (410)[001] symmetric tilt boundary", "r²SCAN": -1.0, "PBEsol": -0.98, "RPBE": -0.75}, {"member": "Σ5 (210)[001] symmetric tilt boundary", "r²SCAN": -0.82, "PBEsol": -0.87, "RPBE": -0.53}], "agreement": {"margin": 0.05, "all methods": {"on_each_member's_sign": {"agree": 17, "disagree": 0, "too_close_to_tell": 1}, "on_each_pair's_order": {"agree": 110, "disagree": 0, "too_close_to_tell": 43}}, "PBEsol against r²SCAN": {"on_each_member's_sign": {"agree": 17, "disagree": 0, "too_close_to_tell": 1}, "on_each_pair's_order": {"agree": 124, "disagree": 0, "too_close_to_tell": 29}, "mean_difference": -0.0217, "mean_absolute_difference_as_percent_of_the_mean_size": 3.9, "mean_absolute_difference_in_changes_between_members_as_percent_of_their_mean_size": 10.8}, "RPBE against r²SCAN": {"on_each_member's_sign": {"agree": 17, "disagree": 0, "too_close_to_tell": 1}, "on_each_pair's_order": {"agree": 116, "disagree": 0, "too_close_to_tell": 37}, "mean_difference": 0.218, "mean_absolute_difference_as_percent_of_the_mean_size": 29.8, "mean_absolute_difference_in_changes_between_members_as_percent_of_their_mean_size": 32.2}}}, {"quantity": "change in the ideal work of separation, in eV for each guest, when the boundary is parted into two free faces, with the guest in its lowest form on or just under either face", "methods_and_checks": ["r²SCAN relaxations, from a learned potential's search, with the other methods as single points on those structures, scaled to their own lattices. They're at 0 K, with one guest in a small periodic cell. In our tests on 14 cases in metals, twice the area moved the lowest segregation energy by 0.04 eV on average (6% of the mean size, and at most 0.20 eV), and the change in the work of separation by 0.05 eV on average (5% of the mean size, and at most 0.39 eV). Harder searches on other potentials found a form over 0.05 eV lower, in the bulk or at the boundary, in none of 40 random cases, and on the faces in 1 of 40. This sort passed its lab check, of the sign of a guest's effect on cohesion in metals. Most of those measurements are loose, and the size of the change is unchecked."], "members": [{"member": "Σ3 (111)[1-10] symmetric tilt boundary", "r²SCAN": -0.26, "PBEsol": -0.25, "RPBE": -0.19}, {"member": "Σ11 (113)[1-10] symmetric tilt boundary", "r²SCAN": -0.05, "PBEsol": 0.0, "RPBE": -0.08}, {"member": "Σ7 (111) twist boundary", "r²SCAN": 0.26, "PBEsol": 0.28, "RPBE": 0.22}, {"member": "Σ3 (112)[1-10] symmetric tilt boundary", "r²SCAN": -0.19, "PBEsol": -0.13, "RPBE": -0.19}, {"member": "Σ9 (114)[1-10] symmetric tilt boundary", "note": "Relaxed again without the guest, the host of the lowest form on the faces ends in another form, 0.17 eV below the clean parted cell in r²SCAN. The guest's energies there count from that host. If it takes that form only once the guest has gone, they're too high by as much.", "r²SCAN": -0.56, "PBEsol": -0.5, "RPBE": -0.5}, {"member": "Σ9 (111)/(-1-15)[1-10] asymmetric tilt boundary", "r²SCAN": -0.37, "PBEsol": -0.32, "RPBE": -0.34}, {"member": "Σ27 (115)[1-10] symmetric tilt boundary", "note": "Relaxed again without the guest, the host of the lowest form on the faces ends in another form, 0.22 eV below the clean parted cell in r²SCAN. The guest's energies there count from that host. If it takes that form only once the guest has gone, they're too high by as much.", "r²SCAN": -0.53, "PBEsol": -0.47, "RPBE": -0.47}, {"member": "Σ11 (332)[1-10] symmetric tilt boundary", "r²SCAN": 0.33, "PBEsol": 0.39, "RPBE": 0.26}, {"member": "Σ5 (001) twist boundary", "r²SCAN": -0.3, "PBEsol": -0.23, "RPBE": -0.33}, {"member": "Σ13 (320)[001] symmetric tilt boundary", "r²SCAN": -0.04, "PBEsol": -0.01, "RPBE": -0.01}, {"member": "Σ9 (221)[1-10] symmetric tilt boundary", "r²SCAN": 0.23, "PBEsol": 0.29, "RPBE": 0.15}, {"member": "Σ19 (331)[1-10] symmetric tilt boundary", "r²SCAN": 0.31, "PBEsol": 0.37, "RPBE": 0.21}, {"member": "Σ13 (431)[-111] symmetric tilt boundary", "r²SCAN": 0.14, "PBEsol": 0.17, "RPBE": 0.17}, {"member": "Σ13 (510)[001] symmetric tilt boundary", "r²SCAN": -0.12, "PBEsol": -0.12, "RPBE": -0.16}, {"member": "Σ7 (321)[-111] symmetric tilt boundary", "r²SCAN": -0.04, "PBEsol": 0.02, "RPBE": -0.08}, {"member": "Σ5 (310)[001] symmetric tilt boundary", "r²SCAN": 0.02, "PBEsol": 0.02, "RPBE": -0.02}, {"member": "Σ17 (410)[001] symmetric tilt boundary", "r²SCAN": -0.05, "PBEsol": -0.05, "RPBE": -0.1}, {"member": "Σ5 (210)[001] symmetric tilt boundary", "r²SCAN": 0.11, "PBEsol": 0.17, "RPBE": 0.03}], "agreement": {"margin": 0.05, "all methods": {"on_each_member's_sign": {"agree": 12, "disagree": 0, "too_close_to_tell": 6}, "on_each_pair's_order": {"agree": 128, "disagree": 0, "too_close_to_tell": 25}}, "PBEsol against r²SCAN": {"on_each_member's_sign": {"agree": 13, "disagree": 0, "too_close_to_tell": 5}, "on_each_pair's_order": {"agree": 137, "disagree": 0, "too_close_to_tell": 16}, "mean_difference": 0.0411, "mean_absolute_difference_as_percent_of_the_mean_size": 18.9, "mean_absolute_difference_in_changes_between_members_as_percent_of_their_mean_size": 8.7}, "RPBE against r²SCAN": {"on_each_member's_sign": {"agree": 12, "disagree": 0, "too_close_to_tell": 6}, "on_each_pair's_order": {"agree": 130, "disagree": 0, "too_close_to_tell": 23}, "mean_difference": -0.0178, "mean_absolute_difference_as_percent_of_the_mean_size": 22.5, "mean_absolute_difference_in_changes_between_members_as_percent_of_their_mean_size": 19.4}}}]}